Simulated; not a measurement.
{"property": "local vibrational modes of a defect", "host": "Hf₀.₅Zr₀.₅O₂ in hafnia's polar orthorhombic form, with Hf and Zr in alternate (001) planes", "formula": "HfZrO4", "defect": "F on a site of O", "symbol": "F_O", "charge": "0", "space_group_of_the_host": "Pc", "series": ["Local modes of an atom on a site of O in Hf₀.₅Zr₀.₅O₂ in hafnia's polar orthorhombic form, with Hf and Zr in alternate (001) planes", "Local modes of F_O in Hf₀.₅Zr₀.₅O₂ in hafnia's polar orthorhombic form, with Hf and Zr in alternate (001) planes, by charge", "Local modes of F_O(0) across hosts"], "method": "Every value is calculated by DFT, and not measured, in the plane-wave PAW program VASP 6.6.1, and is in the meta-GGA r²SCAN unless it's under another method's name. The cell has 96 sites, on the lattice of r²SCAN in our DFT code, with one mean-value k-point, a cutoff of 500 eV and the PAW files F_GW_new, Hf_sv_GW, O_GW_new and Zr_sv_GW. Each run began with a rough one in PBEsol. The form and spin that it starts from were the lowest at this charge in HSE06, in a search of many sites, shapes and spins in our DFT code, on an earlier build, in which this charge is stable for some Fermi levels. That leaves out states whose carrier spreads into the host's bands. Such a search misses a lower form in about 4% of cases. r²SCAN relaxed that start, and moved the light atom (F#1) by ±0.02 Å along three axes. The other force constants began as the perfect supercell's in r²SCAN, with guessed springs for new bonds. Those that a local mode needs were then calculated, by further moves along it, until at least 95% of it lay along calculated moves. That analysis is by our own code. To compare methods, the screened hybrid HSE06 and the GGAs PBEsol and RPBE were each set to relax the defect in that cell, and to move one light atom there along its stiffest axis. All keep that one lattice. Each method's own would change its values. There is no dispersion term, spin–orbit coupling, temperature or zero-point expansion of the lattice.", "lab_check": "For modes of heavier atoms, r²SCAN passed a check against 45 measured lines in semiconductors, with none in an oxide. It found no mode for one. Its harmonic values of the rest were 2.0% off on average and 9% at worst, and its changes between defects in one host were 8% off, with the right sign in 269 of the 270 that were over 3%. HSE06 was about 2% off, and PBEsol and RPBE 3 to 4% too low. Over both H and heavier atoms, 45 isotope shifts were 4.6% off. Most of the measured lines were read in abstracts, reviews and tables, and no mode in a gap of the host's bands was among them.", "known_error": "In 95 defects in oxides, nitrides and other crystals with wide gaps, a cell of about twice this size changed local modes by 0.5% on average and 2.6% at most, but for one that relaxed otherwise. A 2×2×2 k-mesh changed those of about 120 defects by 0.2% on average and 3% at most. Harder PAW files at 950 eV changed 115 defects' modes by 0.5% on average and 7% at most. Moving every atom changed three defects' by at most 0.2%. A mode near a band's edge can count as local in one cell and not in another, and one can be missed if it's weakly localised, above all in a gap, or if it lies mostly on a displaced neighbour. Under 1,000 cm⁻¹ HSE06's values, which come from its forces, are now and then rough. ", "definitions": "A local mode here lies outside the perfect crystal's phonon bands (over 1% above their top, or in a gap and 2.5% clear of them), and has at least 30% of its kinetic energy on the light atoms and their neighbours. The defect's other atoms may have modes of their own, which are given apart, and only where they were calculated and lie over 2% above the bands. The point group is that of the atoms within about 3 Å of the defect, to 0.05 Å. Modes that it makes degenerate are given as one, at their mean, since the cell's shape and its k-points can split them, and can lower the point group too. Wavenumbers are harmonic unless they're called anharmonic, and are for each element's commonest isotope. Whether a mode shows in infrared absorption or Raman scattering isn't calculated. A light atom's force constants and own wavenumbers are with every other atom held, along its three principal axes, and aren't lines of a spectrum. Its quartiles are those of the wavenumbers among which its kinetic energy along that axis is shared once all atoms move. Inside the host's bands these are rough, since they rest mostly on the perfect crystal's force constants, and are no sharp lines. A small v is a vacancy.", "notes": ["In the search this charge was stable over less than 0.15 eV of Fermi levels in HSE06 and not stable in r²SCAN, so it may not occur in equilibrium.", "PBEsol has no values, as by our test it relaxed to another structure, or put the unpaired electrons elsewhere.", "RPBE has no values, as by our test it relaxed to another structure, or put the unpaired electrons elsewhere."], "structure_in_r²SCAN": {"shape": "One F lies on a 3-fold site of O, with 2 Zr at 2.20 to 2.30 Å, 1 Hf at 2.24 Å and 7 O at 2.48 to 2.84 Å.", "point_group": "C1", "atoms_Å": {"F#1": "0.000 0.000 0.000", "Zr#2": "-0.939 -1.825 0.794", "Hf#3": "-0.501 1.061 -1.905", "Zr#4": "1.913 1.031 0.754", "O#5": "0.787 2.282 -0.567", "O#6": "-2.575 -0.659 -0.075", "O#7": "2.622 -0.705 -0.004"}, "largest_force_left_eV/Å": 0.008}, "electrons_in_r²SCAN": {"net_spin_μB": 1, "moments_in_the_atoms'_spheres_μB": {"Zr#2": 0.31}, "least_gap_within_one_spin_at_the_k_point_eV": 0.36, "energies_of_other_net_spins_above_it_unrelaxed_eV": {"3 μB": 4.65}}, "top_of_the_host's_phonon_bands_in_r²SCAN": "784 cm⁻¹, from the force constants of a perfect cell of 144 sites. Those lack the long-range field of the longest longitudinal optical waves, which may lie higher, or in a gap. Without that field a gap among the optical bands can also close, and a mode in it then isn't listed.", "local_modes": "In r²SCAN none was found about F#1, whose motion is shared among the host's own modes, or only weakly localised.", "light_atoms_in_r²SCAN": [{"atom": "F#1", "neighbours_Å": {"Zr#2": 2.201, "Hf#3": 2.237, "Zr#4": 2.3, "O#5": 2.479, "O#6": 2.659, "O#7": 2.715}, "principal_axes": [{"axis": "-0.46 -0.82 0.35", "force_constant_eV/Å²": 12.2, "own_wavenumber_cm⁻¹": 418, "quartiles_cm⁻¹": [360, 410, 450]}, {"axis": "-0.80 0.20 -0.57", "force_constant_eV/Å²": 7.28, "own_wavenumber_cm⁻¹": 323, "quartiles_cm⁻¹": [270, 310, 330]}, {"axis": "-0.40 0.54 0.75", "force_constant_eV/Å²": 3.58, "own_wavenumber_cm⁻¹": 227, "quartiles_cm⁻¹": [180, 200, 230]}]}], "own_wavenumber_of_F#1_along_its_stiffest_axis": {"by_method_cm⁻¹": {"r²SCAN": 418, "HSE06": 412}, "methods'_range_as_%_of_their_mean": 1.5}, "bonds_by_method_Å": {"F#1–Zr#2": {"r²SCAN": 2.201, "HSE06": 2.208}}, "host_crystal": {"primitive_cell_Å": ["0.0000 5.0511 0.0000", "-0.0077 0.0000 5.0781", "5.2654 0.0000 -0.0080"], "supercell_matrices": {"96 sites": [[0, 0, 2], [1, 2, 0], [-2, 0, 1]]}}, "run_times": ["r²SCAN relaxation, force constants and local modes, in VASP, in the small cell (96 atoms): 3,028 s on 16 vCPUs (Intel Xeon).", "HSE06 relaxation and displacements, in VASP, in the small cell (96 atoms): 11,353 s on 32 vCPUs (AMD EPYC).", "PBEsol relaxation and displacements, in VASP, in the small cell (96 atoms): 2,086 s on 16 vCPUs (AMD EPYC).", "RPBE relaxation and displacements, in VASP, in the small cell (96 atoms): 3,087 s on 16 vCPUs (AMD EPYC).", "r²SCAN single point at another spin, in VASP, in the small cell (96 atoms): 1,075 s on 16 vCPUs (AMD EPYC)."]}